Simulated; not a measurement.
{"material": "Pnma Sb₂Se₃(100) on P2₁/c XeF₄(10-2)", "family": "junctions of semiconductors and insulators", "design": {"substrate": "XeF4", "film": "Sb2Se3", "fit": 1}, "method": "One abrupt interface between two stoichiometric slabs in vacuum, at 0 K, with the film strained to the substrate. Indices are on the axes of each space group's standard setting. Each crystal was relaxed beforehand in r²SCAN+rVV10 in VASP. The learned potential PET-MAD ranked its faces and endings, and with D3 chose the arrangement, and but for magnetic metals and some other magnets set the film's thinning and inner displacements and each slab's far face, which DFT holds as they are. r²SCAN+rVV10 in our DFT code (PAW, 480 eV, dipole correction) relaxed up to 6 Å on each side of the interface, and the same atoms of each slab alone, for up to three pairs of endings. The values are those of the pair with the highest work of separation less the cost of its two cuts, which is the potential's less what the bare slabs gain in DFT. Band edges are those of the unstrained bulk crystals in HSE06, plus any spin–orbit shift from r²SCAN in VASP, lined up by the atoms' potentials in each slab's middle, and followed to the interface along any field there.", "check_against_measurements": {"summary": "The valence offsets were compared with published measurements on 103 pairs, whatever face was measured, and the conduction offsets on 40, many of them derived from measured gaps. They were 0.91 and 0.93 eV off (root mean square). Half of the valence offsets were within 0.38 eV, but 19 missed by over 1 eV, and the worst by 3.9 eV. Sorted afterwards, those with a face that is said to be made neutral by a partly filled plane, or with a warning of a field, did no better than predicting no change, and those with a gap of over 6 eV were about 1.2 eV off. The work and the dipole are unchecked. About a fifth of the library was added after this comparison: most of its magnets, ordered alloys and semimetals, every crystal of over 24 atoms, and those with Pr, Nd or a noble gas.", "properties": {"valence offset": {"bar": "missed, with a mean error in a change of 0.92 eV, against a bar of 0.35 and 1.76 for predicting no change", "least_change_taken_as_resolved": "0.95 eV"}, "conduction offset": {"bar": "missed, with a mean error in a change of 0.70 eV, against a bar of 0.35 and 1.42 for predicting no change", "least_change_taken_as_resolved": "0.95 eV"}}}, "warnings": ["Nothing tests how far the two crystals would react in time, or whether this interface could be grown. Other faces, endings or oxygen contents can give very different values."], "caution": "Some of these results are doubtful; see the notes after them.", "substrate": {"formula": "XeF4", "space_group": "P2_1/c", "lattice_lengths_A": [4.811, 5.646, 6.76], "face": "(10-2)", "cells_in_the_ending": 1, "outer_planes_before_relaxing": "F₂, F₂ at 1.4 Å, Xe₂ at 1.9 Å, F₂ at 2.3 Å", "on_the_relaxed_bare_face": "each element's outermost atom lies at a depth of 0.0 Å for F and 1.9 Å for Xe", "hse06_gap_eV": 4.65, "r2scan_rvv10_gap_without_spin_orbit_coupling_eV": 3.49, "spin_orbit_coupling_included": true, "bare_ionisation_energy_eV": 9.92, "bare_electron_affinity_eV": 5.27}, "film": {"formula": "Sb2Se3", "space_group": "Pnma", "lattice_lengths_A": [11.993, 3.991, 11.636], "face": "(100)", "cells_in_the_ending": 1, "outer_planes_before_relaxing": "Se, SbSe at 0.9 Å, SbSe at 2.0 Å, SbSe at 3.0 Å", "on_the_relaxed_bare_face": "each element's outermost atom lies at a depth of 0.0 Å for Se and 0.9 Å for Sb", "note": "The lattice lengths are the unstrained crystal's, and the bare levels the strained film's.", "hse06_gap_eV": 1.34, "r2scan_rvv10_gap_without_spin_orbit_coupling_eV": 1.12, "spin_orbit_coupling_included": true, "bare_ionisation_energy_eV": 5.51, "bare_electron_affinity_eV": 4.17}, "fit": "2 cells of Sb₂Se₃(100) on 2 of XeF₄(10-2), with [010] along [201], in 92.4 Å² and 200 atoms; the film is strained by +2.5% and −2.9% in the plane and +0.6% along its normal", "values": {"valence_offset_eV": 1.83, "conduction_offset_eV": -1.48, "work_of_separation_J_per_m2": 1.11, "shortest_distance_across_A": 1.93, "interface_dipole_eV": -2.58, "alignment": "straddling (type I), with the lower conduction edge in Sb₂Se₃ and the higher valence edge in Sb₂Se₃"}, "standard_errors": {}, "definitions": {"valence_offset_eV": "The film's valence edge less the substrate's.", "conduction_offset_eV": "The film's conduction edge less the substrate's.", "work_of_separation_J_per_m2": "The energy to part the interface into two relaxed slabs, with the film still strained.", "shortest_distance_across_A": "The shortest distance between an atom of the substrate and one of the film.", "interface_dipole_eV": "How far joining raises the film's levels against the substrate's, from where a common vacuum level puts them."}, "search": ["the learned potential PET-MAD, with D3's dispersion, relaxed 32 placings, and has a work of separation of 0.80 J/m² for this one", "XeF₄ ends, before relaxing and in one cell of its face, in F₂, F₂ at 1.4 Å, Xe₂ at 1.9 Å, F₂ at 2.3 Å", "Sb₂Se₃ ends, before relaxing and in one cell of its face, in Se, SbSe at 0.9 Å, SbSe at 2.0 Å, SbSe at 3.0 Å"], "other_endings": [], "bonding": "shortest distance across 1.93 Å (Sb–F, the film's atom first); contacts within 1.17 times their covalent radii and 0.7 Å of both atoms' shortest: Sb–F 5.4 per nm² at 1.93–2.23 Å", "structure": {"cell_A": [[0.0, 8.183, 0.0], [-11.293, 0.0, 0.0], [0.0, 0.0, 60.48]], "symbols": "F F F F Xe Xe F F F F F F F F Xe Xe F F F F F F F F Xe Xe F F F F F F F F Xe Xe F F F F F F F F Xe Xe F F F F F F F F Xe Xe F F F F F F F F Xe Xe F F F F F F F F Xe Xe F F F F F F F F Xe Xe F F F F F F F F Xe Xe F F F F F F F F Xe Xe F F F F F F F F Xe Xe F F F F Se Sb Se Se Sb Sb Se Se Sb Se Se Sb Se Se Sb Sb Se Se Sb Se Se Sb Se Se Sb Sb Se Se Sb Se Se Sb Se Se Sb Sb Se Se Sb Se Se Sb Se Se Sb Sb Se Se Sb Se Se Sb Se Se Sb Sb Se Se Sb Se Se Sb Se Se Sb Sb Se Se Sb Se Se Sb Se Se Sb Sb Se Se Sb Se", "substrate_atoms": 120, "positions_from_the_learned_potential_A": [[-2.86, 3.12, 7.72], [-0.07, 7.16, 7.7], [-0.77, 4.94, 9.23], [-2.09, 0.88, 9.2], [-2.87, 2.65, 9.62], [-5.67, 6.73, 9.61], [-4.92, 0.34, 9.98], [-3.62, 4.43, 10.03], [-2.75, 6.92, 11.13], [-0.1, 2.8, 11.13], [-2.9, 2.18, 11.55], [-5.59, 6.29, 11.55], [-0.79, 0.58, 12.66], [-2.03, 4.68, 12.65], [-2.84, 6.43, 13.06], [-5.65, 2.34, 13.06], [-4.84, 4.1, 13.45], [-3.65, 0.0, 13.47], [-2.71, 2.45, 14.55], [-0.11, 6.54, 14.55], [-2.94, 5.93, 14.98], [-5.53, 1.84, 14.98], [-0.89, 4.24, 15.96], [-1.93, 0.15, 15.96], [-2.82, 1.84, 16.43], [-5.65, 5.93, 16.43], [-4.75, 7.62, 16.9], [-3.72, 3.53, 16.9], [-2.71, 5.93, 17.88], [-0.11, 1.84, 17.88], [-2.94, 1.23, 18.3], [-5.53, 5.32, 18.3], [-0.89, 7.72, 19.28], [-1.93, 3.62, 19.28], [-2.82, 5.32, 19.75], [-5.65, 1.23, 19.75], [-4.75, 2.92, 20.22], [-3.72, 7.01, 20.22], [-2.71, 1.22, 21.2], [-0.11, 5.31, 21.2], [-2.94, 4.71, 21.63], [-5.53, 0.62, 21.63], [-0.86, 3.06, 22.64], [-1.87, 7.22, 22.77], [-2.83, 0.74, 23.1], [-5.57, 4.78, 23.11], [-4.61, 6.45, 23.6], [-3.79, 2.42, 23.48], [-2.52, 4.01, 25.12], [-0.15, 0.65, 24.86], [-2.92, 0.4, 25.08], [-5.42, 4.21, 25.0], [-1.24, 6.53, 25.42], [-1.51, 2.22, 27.03], [-2.42, 3.98, 27.09], [-5.37, 0.06, 26.55], [-4.68, 1.94, 26.74], [-3.36, 5.73, 27.21], [-2.33, 3.93, 29.15], [-4.48, 7.92, 28.35], [-8.5, 3.12, 7.72], [-5.72, 7.16, 7.7], [-6.42, 4.94, 9.23], [-7.74, 0.88, 9.2], [-8.51, 2.65, 9.62], [-0.02, 6.73, 9.61], [-10.57, 0.34, 9.98], [-9.26, 4.43, 10.03], [-8.39, 6.92, 11.13], [-5.75, 2.8, 11.13], [-8.54, 2.18, 11.55], [-11.23, 6.29, 11.55], [-6.44, 0.58, 12.66], [-7.67, 4.68, 12.65], [-8.49, 6.43, 13.06], [-0.0, 2.34, 13.06], [-10.49, 4.1, 13.45], [-9.3, 0.0, 13.47], [-8.36, 2.45, 14.55], [-5.76, 6.54, 14.55], [-8.58, 5.93, 14.98], [-11.18, 1.84, 14.98], [-6.54, 4.24, 15.96], [-7.58, 0.15, 15.96], [-8.47, 1.84, 16.43], [0.0, 5.93, 16.43], [-10.4, 7.62, 16.9], [-9.36, 3.53, 16.9], [-8.36, 5.93, 17.88], [-5.76, 1.84, 17.88], [-8.58, 1.23, 18.3], [-11.18, 5.32, 18.3], [-6.54, 7.72, 19.28], [-7.58, 3.62, 19.28], [-8.47, 5.32, 19.75], [0.0, 1.23, 19.75], [-10.4, 2.92, 20.22], [-9.36, 7.01, 20.22], [-8.36, 1.22, 21.2], [-5.76, 5.31, 21.2], [-8.58, 4.71, 21.63], [-11.18, 0.62, 21.63], [-6.53, 3.08, 22.79], [-7.59, 7.1, 22.72], [-8.52, 0.64, 23.08], [-11.25, 4.76, 23.1], [-10.36, 6.49, 23.56], [-9.44, 2.37, 23.44], [-8.22, 4.99, 24.72], [-6.0, 0.57, 24.75], [-8.71, 0.22, 25.06], [-11.04, 4.22, 25.03], [-6.13, 6.43, 26.43], [-8.41, 1.94, 27.54], [-8.28, 3.58, 26.05], [-0.27, 7.84, 26.53], [-10.63, 0.76, 28.31], [-9.09, 6.1, 27.61], [-10.31, 3.57, 28.41], [-0.56, 6.6, 28.06], [-1.91, 2.65, 52.78], [-3.55, 0.6, 51.9], [-10.22, 0.61, 51.91], [-5.59, 2.66, 50.74], [-0.13, 2.65, 50.66], [-7.72, 0.61, 49.8], [-2.56, 0.61, 49.53], [-9.13, 2.65, 48.67], [-4.45, 2.65, 48.42], [-6.22, 0.6, 47.6], [-0.58, 2.65, 46.62], [-10.12, 0.59, 45.84], [-3.43, 0.6, 45.62], [-8.22, 2.66, 44.73], [-2.13, 2.64, 44.42], [-5.97, 0.59, 43.76], [-11.18, 0.59, 43.46], [-4.67, 2.64, 42.57], [-9.27, 2.65, 42.35], [-7.52, 0.59, 41.57], [-1.87, 2.64, 40.58], [-3.63, 0.61, 39.82], [-10.32, 0.59, 39.59], [-5.53, 2.64, 38.69], [-0.31, 2.64, 38.39], [-7.77, 0.6, 37.73], [-2.58, 0.61, 37.43], [-9.08, 2.65, 36.54], [-4.47, 2.63, 36.31], [-6.22, 0.6, 35.54], [-0.52, 1.82, 34.56], [-10.09, 7.92, 33.36], [-3.46, 7.97, 33.68], [-8.4, 1.74, 32.71], [-2.06, 1.86, 32.38], [-6.12, 7.97, 31.63], [-0.28, 7.97, 31.26], [-4.73, 1.86, 30.51], [-9.42, 2.14, 29.42], [-7.51, 7.98, 29.41], [-1.91, 6.74, 52.78], [-3.55, 4.7, 51.9], [-10.22, 4.7, 51.91], [-5.59, 6.75, 50.74], [-0.13, 6.74, 50.66], [-7.72, 4.7, 49.8], [-2.56, 4.7, 49.53], [-9.13, 6.74, 48.67], [-4.45, 6.74, 48.42], [-6.22, 4.7, 47.6], [-0.58, 6.74, 46.62], [-10.12, 4.68, 45.84], [-3.43, 4.69, 45.62], [-8.22, 6.75, 44.73], [-2.13, 6.74, 44.42], [-5.97, 4.68, 43.76], [-11.18, 4.68, 43.46], [-4.67, 6.74, 42.57], [-9.27, 6.74, 42.35], [-7.52, 4.68, 41.57], [-1.87, 6.73, 40.58], [-3.63, 4.7, 39.82], [-10.32, 4.69, 39.59], [-5.53, 6.73, 38.69], [-0.31, 6.73, 38.39], [-7.77, 4.69, 37.73], [-2.58, 4.7, 37.43], [-9.08, 6.74, 36.54], [-4.47, 6.72, 36.31], [-6.22, 4.7, 35.54], [-0.48, 5.92, 34.56], [-10.14, 3.79, 33.51], [-3.47, 3.87, 33.69], [-8.4, 5.99, 32.66], [-2.14, 6.01, 32.43], [-5.8, 3.88, 31.85], [-0.22, 3.83, 31.34], [-4.65, 5.92, 30.56], [-9.19, 5.97, 29.57], [-7.39, 4.0, 29.55]], "relaxed_positions_A": [[-2.86, 3.12, 7.72], [-0.07, 7.16, 7.7], [-0.77, 4.94, 9.23], [-2.09, 0.88, 9.2], [-2.87, 2.65, 9.62], [-5.67, 6.73, 9.61], [-4.92, 0.34, 9.98], [-3.62, 4.43, 10.03], [-2.75, 6.92, 11.13], [-0.1, 2.8, 11.13], [-2.9, 2.18, 11.55], [-5.59, 6.29, 11.55], [-0.79, 0.58, 12.66], [-2.03, 4.68, 12.65], [-2.84, 6.43, 13.06], [-5.65, 2.34, 13.06], [-4.84, 4.1, 13.45], [-3.65, 0.0, 13.47], [-2.71, 2.45, 14.55], [-0.11, 6.54, 14.55], [-2.94, 5.93, 14.98], [-5.53, 1.84, 14.98], [-0.89, 4.24, 15.96], [-1.93, 0.15, 15.96], [-2.82, 1.84, 16.43], [-5.65, 5.93, 16.43], [-4.75, 7.62, 16.9], [-3.72, 3.53, 16.9], [-2.71, 5.93, 17.88], [-0.11, 1.84, 17.88], [-2.94, 1.23, 18.3], [-5.53, 5.32, 18.3], [-0.89, 7.72, 19.28], [-1.93, 3.62, 19.28], [-2.82, 5.32, 19.75], [-5.65, 1.23, 19.75], [-4.75, 2.92, 20.22], [-3.72, 7.01, 20.22], [-2.71, 1.22, 21.2], [-0.11, 5.31, 21.2], [-2.94, 4.71, 21.63], [-5.53, 0.62, 21.63], [-0.89, 3.17, 22.17], [-1.97, 7.19, 22.57], [-2.72, 0.73, 23.07], [-5.59, 4.79, 23.07], [-4.72, 6.51, 23.42], [-3.54, 2.44, 23.61], [-2.58, 2.39, 26.37], [0.03, 0.53, 24.53], [-2.72, 0.06, 24.96], [-5.48, 4.29, 24.99], [-0.7, 3.26, 24.54], [-2.29, 3.88, 28.63], [-2.44, 4.33, 26.7], [-5.12, 0.53, 26.57], [-5.38, 2.41, 27.1], [-2.71, 5.06, 24.91], [-2.3, 6.18, 27.36], [-4.5, 8.28, 28.42], [-8.5, 3.12, 7.72], [-5.72, 7.16, 7.7], [-6.42, 4.94, 9.23], [-7.74, 0.88, 9.2], [-8.51, 2.65, 9.62], [-0.02, 6.73, 9.61], [-10.57, 0.34, 9.98], [-9.26, 4.43, 10.03], [-8.39, 6.92, 11.13], [-5.75, 2.8, 11.13], [-8.54, 2.18, 11.55], [-11.23, 6.29, 11.55], [-6.44, 0.58, 12.66], [-7.67, 4.68, 12.65], [-8.49, 6.43, 13.06], [-0.0, 2.34, 13.06], [-10.49, 4.1, 13.45], [-9.3, 0.0, 13.47], [-8.36, 2.45, 14.55], [-5.76, 6.54, 14.55], [-8.58, 5.93, 14.98], [-11.18, 1.84, 14.98], [-6.54, 4.24, 15.96], [-7.58, 0.15, 15.96], [-8.47, 1.84, 16.43], [0.0, 5.93, 16.43], [-10.4, 7.62, 16.9], [-9.36, 3.53, 16.9], [-8.36, 5.93, 17.88], [-5.76, 1.84, 17.88], [-8.58, 1.23, 18.3], [-11.18, 5.32, 18.3], [-6.54, 7.72, 19.28], [-7.58, 3.62, 19.28], [-8.47, 5.32, 19.75], [0.0, 1.23, 19.75], [-10.4, 2.92, 20.22], [-9.36, 7.01, 20.22], [-8.36, 1.22, 21.2], [-5.76, 5.31, 21.2], [-8.58, 4.71, 21.63], [-11.18, 0.62, 21.63], [-6.46, 3.06, 22.72], [-7.52, 7.08, 22.59], [-8.42, 0.58, 23.04], [-11.4, 4.74, 23.15], [-10.44, 6.51, 23.07], [-9.29, 2.27, 23.52], [-8.41, 4.76, 24.33], [-5.69, 0.91, 24.75], [-8.46, 0.07, 24.98], [-11.07, 5.41, 25.13], [-4.94, 6.82, 26.16], [-8.34, 2.79, 27.93], [-8.46, 3.79, 26.0], [0.02, 8.16, 26.37], [-10.11, 1.46, 29.46], [-9.38, 6.16, 27.81], [-10.77, 3.83, 28.42], [-0.12, 7.56, 28.52], [-2.36, 1.97, 52.81], [-4.0, -0.07, 51.94], [-10.67, -0.07, 51.94], [-6.05, 1.98, 50.77], [-0.58, 1.97, 50.69], [-8.17, -0.07, 49.83], [-3.02, -0.07, 49.56], [-9.58, 1.98, 48.7], [-4.9, 1.97, 48.45], [-6.68, -0.07, 47.64], [-1.04, 1.97, 46.65], [-10.58, -0.09, 45.88], [-3.89, -0.08, 45.66], [-8.67, 1.98, 44.76], [-2.59, 1.97, 44.46], [-6.43, -0.09, 43.8], [-11.63, -0.08, 43.5], [-5.12, 1.97, 42.61], [-9.73, 1.97, 42.38], [-7.98, -0.09, 41.6], [-2.33, 1.96, 40.62], [-4.08, -0.07, 39.86], [-10.77, -0.08, 39.63], [-5.99, 1.96, 38.72], [-0.77, 1.96, 38.42], [-8.22, -0.08, 37.77], [-3.03, -0.07, 37.47], [-9.53, 1.97, 36.57], [-4.93, 1.95, 36.35], [-6.68, -0.07, 35.57], [-1.01, 2.03, 34.55], [-10.02, 7.98, 33.63], [-3.81, 8.09, 33.56], [-8.47, 1.78, 32.52], [-2.5, 1.99, 32.42], [-6.56, 8.33, 31.76], [-0.35, 8.15, 31.53], [-5.28, 2.13, 30.47], [-9.51, 3.26, 29.77], [-7.72, 8.0, 29.29], [-2.36, 6.07, 52.81], [-4.0, 4.02, 51.94], [-10.67, 4.02, 51.94], [-6.05, 6.07, 50.77], [-0.58, 6.06, 50.69], [-8.17, 4.02, 49.83], [-3.02, 4.02, 49.56], [-9.58, 6.07, 48.7], [-4.9, 6.06, 48.45], [-6.68, 4.02, 47.64], [-1.04, 6.07, 46.65], [-10.58, 4.01, 45.88], [-3.89, 4.01, 45.66], [-8.67, 6.07, 44.76], [-2.59, 6.06, 44.46], [-6.43, 4.01, 43.8], [-11.63, 4.01, 43.5], [-5.12, 6.06, 42.61], [-9.73, 6.07, 42.38], [-7.98, 4.0, 41.6], [-2.33, 6.05, 40.62], [-4.08, 4.02, 39.86], [-10.77, 4.01, 39.63], [-5.99, 6.05, 38.72], [-0.77, 6.05, 38.42], [-8.22, 4.02, 37.77], [-3.03, 4.02, 37.47], [-9.53, 6.06, 36.57], [-4.93, 6.04, 36.35], [-6.68, 4.02, 35.57], [-0.93, 5.96, 34.55], [-10.6, 3.98, 33.77], [-3.89, 3.99, 33.58], [-8.63, 6.1, 32.51], [-2.22, 6.34, 32.34], [-5.97, 4.08, 31.98], [-0.36, 3.94, 31.39], [-4.89, 5.8, 30.24], [-9.97, 6.58, 29.68], [-6.75, 5.84, 28.85]], "largest_force_eV_per_A": 0.212}, "notes_on_the_results": {"warnings": ["The joined cell has rearranged, moving an atom of F in XeF₄ by 3.5 Å and an atom of Se in Sb₂Se₃ by 2.3 Å, and another search could end elsewhere.", "The crystals have begun to react or mix, and the values include that. These atoms have lost at least half of their shortest bonds to their own crystal, and are bonded to the other: 3 F of XeF₄ (from Xe to Sb)."]}, "run_times": ["structure search with the learned potential PET-MAD and D3 (200 atoms): 920 s on 16 vCPUs (Intel Xeon).", "r²SCAN+rVV10 potentials and edges of a bulk crystal in our DFT code, 2 runs (10 to 20 atoms): 11 to 27 s each on 16 vCPUs (AMD EPYC).", "HSE06 band edges of a bulk crystal in our DFT code, 2 runs (10 to 20 atoms): 10 to 43 s each on 16 vCPUs (AMD EPYC).", "r²SCAN+rVV10 relaxation of a slab in our DFT code, 5 runs (80 to 200 atoms): 128 to 3,842 s each on 16 vCPUs (AMD EPYC, Intel Xeon).", "r²SCAN+rVV10 single point of a slab in our DFT code, 3 runs (80 to 200 atoms): 52 to 600 s each on 16 vCPUs (AMD EPYC, Intel Xeon)."]}